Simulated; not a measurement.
{"formula": "Ba2InAlO5", "space_group": "Imma", "property": "infrared spectrum", "method": {"name": "r²SCAN, from the harmonic vibrations at Γ and the Born charges", "program": "dft", "known_error": "In our tests of r²SCAN on 200 measured infrared and Raman lines of 41 crystals, half of the frequencies were within 1.6% and nine in ten within 7%, soft ones worst, but no intensity was compared with a measurement."}, "notes": ["By symmetry, the optical modes are 6Ag + 4B1g + 4B2g + 7B3g, seen in Raman spectra alone; 10B1u + 8B2u + 7B3u, seen in infrared spectra alone; and 5Au, seen in neither.", "Only a few kinds of bond are examined in naming a mode's motion, so it may also stretch others.", "The lines are at their harmonic, transverse frequencies. Stability away from Γ wasn't calculated. Intensities are areas, averaged over directions and for a mole of the formula as it's written. A relative one has the largest as 100, and is null where symmetry forbids the line. Brackets give the direction of the field that is absorbed. Only the main shares of the kinetic energy are given.", "The remaining notes are on the crystal's structure and ground state.", "The gap of an oxide of Zn, Cd, In or tetravalent Sn in r²SCAN is often half the real one."], "caution": "The crystal's structure or ground state is in some doubt; see the notes after the results.", "values": {"infrared_active_lines": 25, "strongest_line_cm-1": 777, "its_intensity_km_per_mol": 884, "total_intensity_km_per_mol": 6137, "highest_polar_longitudinal_frequency_cm-1": 843, "lines": [{"frequency_cm-1": 81, "symmetry": "B1g", "relative_intensity": null, "raman_active": true, "kinetic_energy": "Ba 95%"}, {"frequency_cm-1": 88, "symmetry": "B3g", "relative_intensity": null, "raman_active": true, "kinetic_energy": "Ba 96%"}, {"frequency_cm-1": 94, "symmetry": "Au", "relative_intensity": null, "raman_active": false, "kinetic_energy": "Ba 90%"}, {"frequency_cm-1": 100, "symmetry": "B1u (∥ c)", "relative_intensity": 0, "raman_active": false, "kinetic_energy": "Ba 94%"}, {"frequency_cm-1": 103, "symmetry": "B2g", "relative_intensity": null, "raman_active": true, "kinetic_energy": "Ba 98%"}, {"frequency_cm-1": 107, "symmetry": "B2u (∥ b)", "relative_intensity": 0, "raman_active": false, "kinetic_energy": "Ba 80%, In 19%"}, {"frequency_cm-1": 115, "symmetry": "Ag", "relative_intensity": null, "raman_active": true, "kinetic_energy": "Ba 99%"}, {"frequency_cm-1": 119, "symmetry": "B3g", "relative_intensity": null, "raman_active": true, "kinetic_energy": "Ba 100%"}, {"frequency_cm-1": 125, "symmetry": "B3u (∥ a)", "relative_intensity": 31, "raman_active": false, "kinetic_energy": "O 49%, Ba 32%"}, {"frequency_cm-1": 127, "symmetry": "B2u (∥ b)", "relative_intensity": 0, "raman_active": false, "kinetic_energy": "In 54%, Ba 44%"}, {"frequency_cm-1": 129, "symmetry": "B1u (∥ c)", "relative_intensity": 5, "raman_active": false, "kinetic_energy": "In 79%, Ba 16%"}, {"frequency_cm-1": 133, "symmetry": "B3u (∥ a)", "relative_intensity": 10, "raman_active": false, "kinetic_energy": "O 75%, Al 18%"}, {"frequency_cm-1": 141, "symmetry": "B1g", "relative_intensity": null, "raman_active": true, "kinetic_energy": "O 96%"}, {"frequency_cm-1": 141, "symmetry": "B1u (∥ c)", "relative_intensity": 4, "raman_active": false, "kinetic_energy": "In 70%, Ba 21%"}, {"frequency_cm-1": 146, "symmetry": "Ag", "relative_intensity": null, "raman_active": true, "kinetic_energy": "Ba 97%"}, {"frequency_cm-1": 160, "symmetry": "B3u (∥ a)", "relative_intensity": 0, "raman_active": false, "kinetic_energy": "O 47%, In 39%"}, {"frequency_cm-1": 161, "symmetry": "Au", "relative_intensity": null, "raman_active": false, "kinetic_energy": "O 91%"}, {"frequency_cm-1": 170, "symmetry": "B2u (∥ b)", "relative_intensity": 59, "raman_active": false, "kinetic_energy": "O 61%, Al 18%"}, {"frequency_cm-1": 183, "symmetry": "B1u (∥ c)", "relative_intensity": 36, "raman_active": false, "kinetic_energy": "O 55%, Al 27%"}, {"frequency_cm-1": 186, "symmetry": "B3g", "relative_intensity": null, "raman_active": true, "kinetic_energy": "O 84%"}, {"frequency_cm-1": 207, "symmetry": "B2g", "relative_intensity": null, "raman_active": true, "kinetic_energy": "O 96%"}, {"frequency_cm-1": 217, "symmetry": "B2u (∥ b)", "relative_intensity": 11, "raman_active": false, "kinetic_energy": "O 80%, In 16%"}, {"frequency_cm-1": 230, "symmetry": "B1g", "relative_intensity": null, "raman_active": true, "kinetic_energy": "O 100%"}, {"frequency_cm-1": 237, "symmetry": "B3u (∥ a)", "relative_intensity": 59, "raman_active": false, "kinetic_energy": "O 87%"}, {"frequency_cm-1": 243, "symmetry": "Au", "relative_intensity": null, "raman_active": false, "kinetic_energy": "O 83%, In 17%"}, {"frequency_cm-1": 247, "symmetry": "Ag", "relative_intensity": null, "raman_active": true, "kinetic_energy": "O 94%"}, {"frequency_cm-1": 253, "symmetry": "Au", "relative_intensity": null, "raman_active": false, "kinetic_energy": "In 65%, O 26%"}, {"frequency_cm-1": 257, "symmetry": "B2u (∥ b)", "relative_intensity": 0, "raman_active": false, "kinetic_energy": "In 73%, O 19%"}, {"frequency_cm-1": 264, "symmetry": "B1u (∥ c)", "relative_intensity": 63, "raman_active": false, "kinetic_energy": "O 88%"}, {"frequency_cm-1": 289, "symmetry": "B2g", "relative_intensity": null, "raman_active": true, "kinetic_energy": "O 95%"}, {"frequency_cm-1": 311, "symmetry": "Ag", "relative_intensity": null, "raman_active": true, "kinetic_energy": "O 87%"}, {"frequency_cm-1": 316, "symmetry": "B1u (∥ c)", "relative_intensity": 7, "raman_active": false, "kinetic_energy": "O 99%"}, {"frequency_cm-1": 326, "symmetry": "B2u (∥ b)", "relative_intensity": 52, "raman_active": false, "kinetic_energy": "O 84%"}, {"frequency_cm-1": 344, "symmetry": "Au", "relative_intensity": null, "raman_active": false, "kinetic_energy": "O 98%"}, {"frequency_cm-1": 354, "symmetry": "B3g", "relative_intensity": null, "raman_active": true, "kinetic_energy": "O 65%, Al 35%"}, {"frequency_cm-1": 380, "symmetry": "B3u (∥ a)", "relative_intensity": 44, "raman_active": false, "kinetic_energy": "O 53%, Al 46%"}, {"frequency_cm-1": 387, "symmetry": "B3g", "relative_intensity": null, "raman_active": true, "kinetic_energy": "O 94%"}, {"frequency_cm-1": 399, "symmetry": "B1g", "relative_intensity": null, "raman_active": true, "kinetic_energy": "O 100%"}, {"frequency_cm-1": 411, "symmetry": "B1u (∥ c)", "relative_intensity": 21, "raman_active": false, "kinetic_energy": "O 66%, Al 33%"}, {"frequency_cm-1": 452, "symmetry": "B2u (∥ b)", "relative_intensity": 1, "raman_active": false, "kinetic_energy": "O 84%"}, {"frequency_cm-1": 464, "symmetry": "Ag", "relative_intensity": null, "raman_active": true, "kinetic_energy": "Al 61%, O 38%"}, {"frequency_cm-1": 537, "symmetry": "B2g", "relative_intensity": null, "raman_active": true, "kinetic_energy": "Al 92%"}, {"frequency_cm-1": 563, "symmetry": "B3u (∥ a)", "relative_intensity": 40, "raman_active": false, "kinetic_energy": "O 94%"}, {"frequency_cm-1": 584, "symmetry": "B1u (∥ c)", "relative_intensity": 50, "raman_active": false, "kinetic_energy": "O 94%"}, {"frequency_cm-1": 641, "symmetry": "B3g", "relative_intensity": null, "raman_active": true, "kinetic_energy": "O 93%"}, {"frequency_cm-1": 684, "symmetry": "B1u (∥ c)", "relative_intensity": 36, "raman_active": false, "kinetic_energy": "O 79%, Al 21%", "motion": "stretches Al–O"}, {"frequency_cm-1": 736, "symmetry": "Ag", "relative_intensity": null, "raman_active": true, "kinetic_energy": "O 76%, Al 24%", "motion": "stretches Al–O"}, {"frequency_cm-1": 761, "symmetry": "B3u (∥ a)", "relative_intensity": 47, "raman_active": false, "kinetic_energy": "O 79%, Al 21%", "motion": "stretches Al–O"}, {"frequency_cm-1": 775, "symmetry": "B3g", "relative_intensity": null, "raman_active": true, "kinetic_energy": "O 60%, Al 40%", "motion": "stretches Al–O"}, {"frequency_cm-1": 777, "symmetry": "B2u (∥ b)", "relative_intensity": 100, "raman_active": false, "kinetic_energy": "O 53%, Al 47%", "motion": "stretches Al–O"}, {"frequency_cm-1": 818, "symmetry": "B1u (∥ c)", "relative_intensity": 14, "raman_active": false, "kinetic_energy": "O 91%", "motion": "stretches Al–O"}]}, "structure": {"cell": {"a": 5.86, "b": 15.33, "c": 6.135}, "sites": [["Ba", "8h", 0, 0.1199, 0.5138], ["In", "4a", 0, 0, 0], ["Al", "4e", 0, 0.25, 0.0803], ["O", "4c", 0.25, 0.25, 0.25], ["O", "8g", 0.25, 0.0098, 0.25], ["O", "8h", 0, 0.1504, 0.9407]], "relaxed_in": "r²SCAN", "starting_structure": "a guess, made by putting other elements into another crystal's structure, and relaxing or resizing it with learned potentials"}, "ground_state": {"method": "r²SCAN", "program": "dft", "energy_above_hull_meV_per_atom": 0, "magnetic_order": "none"}, "notes_on_the_results": {"notes": ["The Born charges, as means over directions and each element's atoms, are 2.67 for Ba, 3.32 for In, 2.61 for Al and −2.25 for O. A line's dipole needn't follow from the mean Born charges, since their principal values run from −2.85 to −1.79 for O.", "The remaining notes are on the crystal's structure and ground state.", "Learned potentials relaxed some other structures of this formula and put them higher, and DFT didn't calculate them, so one may still be lower."]}, "run_times": {"this_property": ["r²SCAN DFPT Γ-point phonons, permittivity and Born charges with their ground state (18 atoms, 64 k-points, further k-points of its own for the field's response): 63 s on 16 vCPUs (Intel Xeon)."]}}